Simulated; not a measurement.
{"formula": "Fr2RbScF6", "space_group": "Fm-3m", "property": "effective masses", "method": {"name": "r²SCAN without spin–orbit coupling or phonons, as the bare bands' conductivity masses, averaged over each edge's carriers at 300 K", "program": "The DFT code and BoltzTraP2 26.3.1"}, "notes": ["The distance to the next band is the least at one k-point, among the states within 0.1 eV of the edge.", "Spin–orbit coupling on its heavy atoms can change the masses markedly.", "Values are capped at 50 mₑ. A heavier mass is only rough, and the interpolation's noise can make it far too light.", "Coordinates of k are in the reciprocal axes of the conventional cell.", "The remaining notes are on the crystal's structure and ground state.", "Nearly all the compounds of Fr from which the hull is built are copies of like elements' compounds, so a missing competing phase is likelier than usual.", "The gap of a halide in r²SCAN is typically 25 to 35% too narrow, by our tests."], "caution": "Some of these results are doubtful; see the notes after them.", "values": {"electron_mass_mₑ": 0.42, "electron_density_of_states_mass_mₑ": 0.42, "effective_density_of_conduction_states_at_300_K_per_cm3": 6.7e+18, "conduction_bottom_at": "Γ", "distance_to_the_next_conduction_band_eV": 0.62, "hole_mass_mₑ": 34, "hole_density_of_states_mass_mₑ": "over 50", "valence_top_at": "near k = (1, 0.24, 0.24)", "distance_to_the_next_valence_band_eV": 0.0}, "structure": {"cell": {"a": 9.443}, "sites": [["Fr", "8c", 0.25, 0.25, 0.25], ["Rb", "4a", 0, 0, 0], ["Sc", "4b", 0.5, 0.5, 0.5], ["F", "24e", 0.2858, 0, 0]], "relaxed_in": "r²SCAN", "starting_structure": "a guess, made by putting other elements into another crystal's structure, with its cell estimated from like compounds, by learned potentials and a fit to DFT's volumes"}, "ground_state": {"method": "r²SCAN", "program": "dft", "energy_above_hull_meV_per_atom": 0, "magnetic_order": "none"}, "notes_on_the_results": {"notes": ["The valence band comes within 0.02 eV of its top at Γ too.", "Holes, whose edge lies at a point near k = (1, 0.24, 0.24): 34.4 mₑ in all directions. Their band comes within 0.02 eV of that edge at Γ, where the gap counts as direct. Their density-of-states mass, with all bands and valleys, is 51 mₑ. At the edge's own wavevector, the next band lies 0.07 eV lower. Among the states within 0.1 eV of the edge, that vertical distance falls to zero.", "HSE06 puts the valence top near k = (0.67, 0.67, 0), so the holes' masses may differ from these."], "on_the_method": {"known_error": "We have no test on bands as narrow as its holes', whose masses depend strongly on the functional, and whose real carriers often hop as small polarons, while in our tests the electrons' masses of 12 semiconductors were 8% off HSE06's."}}, "run_times": {"this_property": ["r²SCAN single point with band energies, 5 runs (10 atoms, 4×4×4 k-mesh): from 4 s (bands at 16 k-points) to 30 s (bands at 86 k-points) on 4 vCPUs, summing to 56 s.", "r²SCAN single point with band energies, 2 runs (10 atoms, 4×4×4 k-mesh, bands at 320 k-points): 10 to 11 s each on 16 vCPUs (AMD EPYC).", "BoltzTraP2, band interpolation and Boltzmann transport (10 atoms, 10 bands, 136 irreducible k-points): 10 s on 4 vCPUs (AMD EPYC).", "Together these used 10 vCPU-minutes."]}}